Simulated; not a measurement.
{"material": "Fm-3m RbF(100) on P6₃/mmc Al₅C₃N(0001)", "family": "junctions of semiconductors and insulators", "design": {"substrate": "Al5C3N", "film": "RbF", "fit": 1}, "method": "One abrupt interface between two stoichiometric slabs in vacuum, at 0 K, with the film strained to the substrate. Indices are on the axes of each space group's standard setting. Each crystal was relaxed beforehand in r²SCAN+rVV10 in VASP. The learned potential PET-MAD ranked its faces and endings, and with D3 chose the arrangement, and but for magnetic metals and some other magnets set the film's thinning and inner displacements and each slab's far face, which DFT holds as they are. r²SCAN+rVV10 in our DFT code (PAW, 480 eV, dipole correction) relaxed up to 6 Å on each side of the interface, and the same atoms of each slab alone, for up to three pairs of endings. The values are those of the pair with the highest work of separation less the cost of its two cuts, which is the potential's less what the bare slabs gain in DFT. Band edges are those of the unstrained bulk crystals in HSE06, plus any spin–orbit shift from r²SCAN in VASP, lined up by the atoms' potentials in each slab's middle, and followed to the interface along any field there.", "check_against_measurements": {"summary": "The valence offsets were compared with published measurements on 103 pairs, whatever face was measured, and the conduction offsets on 40, many of them derived from measured gaps. They were 0.91 and 0.93 eV off (root mean square). Half of the valence offsets were within 0.38 eV, but 19 missed by over 1 eV, and the worst by 3.9 eV. Sorted afterwards, those with a face that is said to be made neutral by a partly filled plane, or with a warning of a field, did no better than predicting no change, and those with a gap of over 6 eV were about 1.2 eV off. The work and the dipole are unchecked. About a fifth of the library was added after this comparison: most of its magnets, ordered alloys and semimetals, every crystal of over 24 atoms, and those with Pr, Nd or a noble gas.", "properties": {"valence offset": {"bar": "missed, with a mean error in a change of 0.92 eV, against a bar of 0.35 and 1.76 for predicting no change", "least_change_taken_as_resolved": "0.95 eV"}, "conduction offset": {"bar": "missed, with a mean error in a change of 0.70 eV, against a bar of 0.35 and 1.42 for predicting no change", "least_change_taken_as_resolved": "0.95 eV"}}}, "known_limit": "Our DFT code often warns that a k-mesh, which is shifted off Γ, lacks the crystal's symmetry. For 107 bulk crystals with that warning, the HSE06 gaps were within 0.1 eV of VASP's. Its effect on the slabs is untested.", "warnings": ["Nothing tests how far the two crystals would react in time, or whether this interface could be grown. Other faces, endings or oxygen contents can give very different values."], "substrate": {"formula": "Al5C3N", "space_group": "P6_3/mmc", "lattice_lengths_A": [3.322, 3.322, 20.757], "face": "(0001)", "cells_in_the_ending": 1, "outer_planes_before_relaxing": "AlN, AlC at 2.1 Å", "on_the_relaxed_bare_face": "each element's outermost atom lies at a depth of 0.0 Å for N, 0.1 Å for Al and 2.3 Å for C", "hse06_gap_eV": 2.3, "r2scan_rvv10_gap_without_spin_orbit_coupling_eV": 1.8, "spin_orbit_coupling_included": false, "bare_ionisation_energy_eV": 5.27, "bare_electron_affinity_eV": 2.97}, "film": {"formula": "RbF", "space_group": "Fm-3m", "lattice_lengths_A": [5.588, 5.588, 5.588], "face": "(100)", "cells_in_the_ending": 1, "outer_planes_before_relaxing": "RbF, RbF at 2.8 Å", "on_the_relaxed_bare_face": "each element's outermost atom lies at a depth of 0.0 Å for Rb and 0.1 Å for F", "note": "The lattice lengths are the unstrained crystal's, and the bare levels the strained film's.", "hse06_gap_eV": 7.74, "r2scan_rvv10_gap_without_spin_orbit_coupling_eV": 6.35, "spin_orbit_coupling_included": true, "bare_ionisation_energy_eV": 7.34, "bare_electron_affinity_eV": -0.4}, "fit": "3 cells of RbF(100) on 5 of Al₅C₃N(0001), with [001] along [1-100], in 47.8 Å² and 132 atoms; the film is strained by +3.0% and −0.9% in the plane and −0.1% along its normal", "values": {"valence_offset_eV": -5.81, "conduction_offset_eV": -0.37, "work_of_separation_J_per_m2": 0.5, "shortest_distance_across_A": 1.92, "interface_dipole_eV": -3.73, "alignment": "staggered (type II), with the lower conduction edge in RbF and the higher valence edge in Al₅C₃N"}, "standard_errors": {}, "definitions": {"valence_offset_eV": "The film's valence edge less the substrate's.", "conduction_offset_eV": "The film's conduction edge less the substrate's.", "work_of_separation_J_per_m2": "The energy to part the interface into two relaxed slabs, with the film still strained.", "shortest_distance_across_A": "The shortest distance between an atom of the substrate and one of the film.", "interface_dipole_eV": "How far joining raises the film's levels against the substrate's, from where a common vacuum level puts them."}, "search": ["the learned potential PET-MAD, with D3's dispersion, relaxed 32 placings of 2 pairs of endings, and has a work of separation of 0.68 J/m² for this one", "Al₅C₃N ends, before relaxing and in one cell of its face, in AlN, AlC at 2.1 Å", "RbF ends, before relaxing and in one cell of its face, in RbF, RbF at 2.8 Å"], "other_endings": ["in the same DFT with Al₅C₃N ending in AlC, Al at 2.2 Å, which ranks 0.02 J/m² behind: valence offset −5.90 eV, conduction offset −0.46 eV, dipole −3.39 eV and work of separation 0.48 J/m², with a bare ionisation energy of 4.83 eV for Al₅C₃N and F–Al nearest across (its joined cell's furthest atom, of F, moved 0.72 Å)"], "bonding": "shortest distance across 1.92 Å (F–Al, the film's atom first); contacts within 1.17 times their covalent radii and 0.7 Å of both atoms' shortest: F–Al 4.2 per nm² at 1.92 Å, Rb–N 10.5 per nm² at 2.99–3.35 Å, Rb–Al 6.3 per nm² at 3.07–3.22 Å", "structure": {"cell_A": [[0.0, 5.754, 0.0], [-8.306, -2.877, 0.0], [0.0, 0.0, 51.84]], "symbols": "Al C Al C Al C Al Al N Al C Al C Al C Al Al N Al C Al C Al C Al Al N Al C Al C Al C Al Al N Al C Al C Al C Al Al N Al C Al C Al C Al Al N Al C Al C Al C Al Al N Al C Al C Al C Al Al N Al C Al C Al C Al Al N Al C Al C Al C Al Al N Rb F Rb F Rb F Rb F Rb F Rb F Rb F Rb F Rb F Rb F Rb F Rb F Rb F Rb F Rb F Rb F Rb F Rb F Rb F Rb F Rb F", "substrate_atoms": 90, "positions_from_the_learned_potential_A": [[-6.65, -0.0, 6.65], [-6.64, 1.92, 6.89], [-6.64, 1.92, 8.83], [-6.64, -0.0, 9.84], [-4.98, 0.96, 10.83], [-4.98, 0.96, 12.74], [-6.64, -0.0, 13.03], [-4.98, 0.96, 15.02], [-6.64, -0.0, 15.02], [-6.64, -0.0, 17.01], [-4.98, 0.96, 17.3], [-4.98, 0.96, 19.22], [-6.64, -0.0, 20.21], [-6.68, 1.92, 21.23], [-6.67, 1.93, 23.15], [-6.72, -0.03, 23.45], [-6.62, 1.92, 25.24], [-6.62, 0.01, 25.5], [-3.32, -0.0, 6.65], [-3.32, 1.92, 6.89], [-3.32, 1.92, 8.83], [-3.32, -0.0, 9.84], [-1.66, 0.96, 10.83], [-1.66, 0.96, 12.74], [-3.32, -0.0, 13.03], [-1.66, 0.96, 15.02], [-3.32, -0.0, 15.02], [-3.32, -0.0, 17.01], [-1.66, 0.96, 17.3], [-1.66, 0.96, 19.22], [-3.32, -0.0, 20.21], [-3.29, 1.92, 21.23], [-3.29, 1.93, 23.15], [-3.25, -0.03, 23.45], [-3.34, 1.92, 25.24], [-3.34, 0.01, 25.5], [-4.98, 2.88, 6.65], [-4.98, -0.96, 6.89], [-4.98, -0.96, 8.83], [-4.98, 2.88, 9.84], [-3.32, 3.83, 10.83], [-3.32, 3.84, 12.74], [-4.98, 2.88, 13.03], [-3.32, 3.84, 15.02], [-4.98, 2.88, 15.02], [-4.98, 2.88, 17.01], [-3.32, 3.84, 17.3], [-3.32, 3.84, 19.22], [-4.98, 2.88, 20.21], [-4.98, -0.94, 21.2], [-4.98, -0.93, 23.12], [-4.98, 2.88, 23.38], [-4.98, -0.94, 25.19], [-4.98, 2.91, 25.48], [-0.0, 5.75, 6.65], [-0.0, 1.92, 6.89], [-8.3, -0.96, 8.83], [-8.3, 2.88, 9.84], [-6.64, -1.92, 10.83], [-6.64, -1.92, 12.74], [0.0, 0.0, 13.03], [-6.64, -1.92, 15.02], [0.0, 0.0, 15.02], [0.0, 0.0, 17.01], [-6.64, -1.92, 17.3], [-6.64, -1.92, 19.22], [0.0, 0.0, 20.21], [-0.02, 1.9, 21.2], [-0.02, 1.9, 23.08], [-0.08, 0.03, 23.54], [-8.25, -0.98, 25.84], [-8.3, 2.84, 25.57], [-1.66, 2.88, 6.65], [-1.66, 4.79, 6.89], [-1.66, 4.79, 8.83], [-1.66, 2.88, 9.84], [-8.31, 0.96, 10.83], [-0.0, 3.84, 12.74], [-1.66, 2.88, 13.03], [-0.0, 3.84, 15.02], [-1.66, 2.88, 15.02], [-1.66, 2.88, 17.01], [-0.0, 3.84, 17.3], [-0.0, 3.84, 19.22], [-1.66, 2.88, 20.21], [-1.65, 4.78, 21.2], [-1.65, 4.78, 23.08], [-1.58, 2.91, 23.54], [-1.71, 4.77, 25.84], [-1.66, 2.84, 25.57], [-2.19, 1.88, 45.19], [-2.19, 4.75, 45.14], [-2.18, 4.76, 42.4], [-7.72, 1.88, 42.42], [-2.19, 1.87, 39.61], [-2.19, 4.75, 39.61], [-2.19, 4.75, 36.82], [-4.95, -1.0, 36.82], [-2.19, 1.87, 34.03], [-2.19, 4.75, 34.03], [-2.21, 4.72, 31.29], [-2.13, 1.85, 31.13], [-2.38, 1.83, 28.38], [-1.9, 4.77, 27.68], [-7.72, 1.88, 45.19], [-7.72, -1.0, 45.14], [-7.71, -0.99, 42.4], [-4.95, -1.0, 42.42], [-7.72, 1.87, 39.61], [-7.72, -1.0, 39.61], [-7.72, -1.0, 36.82], [-2.19, 1.87, 36.82], [-7.72, 1.87, 34.03], [-7.72, -1.0, 34.03], [-7.7, -1.02, 31.29], [-7.79, 1.85, 31.14], [-7.57, 1.84, 28.38], [-8.05, -0.98, 27.68], [-4.96, -1.0, 45.19], [-4.96, 1.87, 45.14], [-4.95, 1.88, 42.4], [-2.19, 1.88, 42.42], [-4.95, -1.0, 39.61], [-4.95, 1.87, 39.61], [-4.95, 1.87, 36.82], [-7.72, 1.87, 36.82], [-4.95, -1.0, 34.03], [-4.95, 1.87, 34.03], [-4.95, 1.81, 31.36], [-4.96, -1.08, 31.11], [-5.0, -1.07, 28.32], [-4.98, 1.7, 28.75]], "relaxed_positions_A": [[-6.65, -0.0, 6.65], [-6.64, 1.92, 6.89], [-6.64, 1.92, 8.83], [-6.64, -0.0, 9.84], [-4.98, 0.96, 10.83], [-4.98, 0.96, 12.74], [-6.64, 0.0, 13.03], [-4.98, 0.96, 15.02], [-6.64, 0.0, 15.02], [-6.64, 0.0, 17.01], [-4.98, 0.96, 17.3], [-4.98, 0.96, 19.22], [-6.64, 0.0, 20.21], [-6.68, 1.92, 21.22], [-6.67, 1.93, 23.16], [-6.72, -0.03, 23.44], [-6.62, 1.92, 25.21], [-6.61, 0.01, 25.5], [-3.32, -0.0, 6.65], [-3.32, 1.92, 6.89], [-3.32, 1.92, 8.83], [-3.32, -0.0, 9.84], [-1.66, 0.96, 10.83], [-1.66, 0.96, 12.74], [-3.32, 0.0, 13.03], [-1.66, 0.96, 15.02], [-3.32, 0.0, 15.02], [-3.32, 0.0, 17.01], [-1.66, 0.96, 17.3], [-1.66, 0.96, 19.22], [-3.32, 0.0, 20.21], [-3.29, 1.92, 21.22], [-3.29, 1.92, 23.16], [-3.25, -0.03, 23.44], [-3.35, 1.92, 25.21], [-3.35, 0.01, 25.5], [-4.98, 2.88, 6.65], [-4.98, -0.96, 6.89], [-4.98, -0.96, 8.83], [-4.98, 2.88, 9.84], [-3.32, 3.83, 10.83], [-3.32, 3.84, 12.74], [-4.98, 2.88, 13.03], [-3.32, 3.84, 15.02], [-4.98, 2.88, 15.02], [-4.98, 2.88, 17.01], [-3.32, 3.84, 17.3], [-3.32, 3.84, 19.22], [-4.98, 2.88, 20.21], [-4.98, -0.94, 21.2], [-4.98, -0.93, 23.12], [-4.98, 2.88, 23.37], [-4.98, -0.94, 25.16], [-4.98, 2.91, 25.47], [-0.0, 5.75, 6.65], [-0.0, 1.92, 6.89], [-8.3, -0.96, 8.83], [-8.3, 2.88, 9.84], [-6.64, -1.92, 10.83], [-6.64, -1.92, 12.74], [0.0, 0.0, 13.03], [-6.64, -1.92, 15.02], [0.0, 0.0, 15.02], [0.0, 0.0, 17.01], [-6.64, -1.92, 17.3], [-6.64, -1.92, 19.22], [0.0, 0.0, 20.21], [-0.01, 1.9, 21.2], [-0.01, 1.9, 23.09], [-0.08, 0.03, 23.53], [-8.25, -0.98, 25.8], [-8.3, 2.84, 25.57], [-1.66, 2.88, 6.65], [-1.66, 4.79, 6.89], [-1.66, 4.79, 8.83], [-1.66, 2.88, 9.84], [-8.31, 0.96, 10.83], [0.0, 3.84, 12.74], [-1.66, 2.88, 13.03], [0.0, 3.84, 15.02], [-1.66, 2.88, 15.02], [-1.66, 2.88, 17.01], [0.0, 3.84, 17.3], [0.0, 3.84, 19.22], [-1.66, 2.88, 20.21], [-1.65, 4.78, 21.2], [-1.65, 4.77, 23.09], [-1.58, 2.9, 23.53], [-1.71, 4.77, 25.8], [-1.66, 2.84, 25.57], [-2.19, 1.84, 45.12], [-2.19, 4.72, 45.07], [-2.18, 4.73, 42.33], [-7.73, 1.84, 42.36], [-2.19, 1.84, 39.54], [-2.19, 4.72, 39.54], [-2.19, 4.72, 36.75], [-4.96, -1.03, 36.75], [-2.19, 1.84, 33.96], [-2.19, 4.72, 33.96], [-2.22, 4.72, 31.11], [-2.13, 1.85, 31.17], [-2.38, 1.79, 28.28], [-1.92, 4.76, 27.7], [-7.73, 1.84, 45.12], [-7.73, -1.04, 45.07], [-7.72, -1.02, 42.33], [-4.96, -1.03, 42.36], [-7.73, 1.84, 39.54], [-7.73, -1.03, 39.54], [-7.73, -1.03, 36.75], [-2.19, 1.84, 36.75], [-7.73, 1.84, 33.96], [-7.73, -1.03, 33.96], [-7.71, -1.03, 31.11], [-7.79, 1.85, 31.17], [-7.58, 1.79, 28.28], [-8.04, -1.0, 27.7], [-4.96, -1.03, 45.12], [-4.96, 1.84, 45.07], [-4.95, 1.85, 42.33], [-2.19, 1.84, 42.36], [-4.96, -1.03, 39.54], [-4.96, 1.84, 39.54], [-4.96, 1.84, 36.75], [-7.73, 1.84, 36.75], [-4.96, -1.03, 33.96], [-4.96, 1.84, 33.96], [-4.96, 1.83, 31.29], [-4.96, -1.06, 31.16], [-4.98, -1.07, 28.22], [-4.98, 1.74, 28.76]], "largest_force_eV_per_A": 0.047}, "run_times": ["structure search with the learned potential PET-MAD and D3 (132 atoms): 202 s on 16 vCPUs (Intel Xeon).", "r²SCAN+rVV10 potentials and edges of a bulk crystal in our DFT code, 2 runs (2 to 18 atoms): 7 to 10 s each on 16 vCPUs (AMD EPYC).", "HSE06 band edges of a bulk crystal in our DFT code, 2 runs (2 to 18 atoms): 4 to 8 s each on 16 vCPUs (AMD EPYC).", "r²SCAN+rVV10 relaxation of a slab in our DFT code, 2 runs (132 atoms): 297 to 633 s each on 16 vCPUs (AMD EPYC, Intel Xeon).", "r²SCAN+rVV10 single point of a slab in our DFT code, 5 runs (42 to 132 atoms): 20 to 120 s each on 16 vCPUs (AMD EPYC, Intel Xeon).", "r²SCAN+rVV10 relaxation of a slab in our DFT code, 3 runs (42 to 90 atoms): 28 to 41 s each on 16 vCPUs (AMD EPYC)."]}